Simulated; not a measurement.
{"material": "amorphous Mg₅₅Si₃₇Ta₈ oxynitride with 8% N", "family": "silicate, aluminate and oxynitride glasses", "design": {"Al": 0, "Mg": 55, "Sr": 0, "La": 0, "Y": 0, "Sc": 0, "Ta": 8, "Ti": 0, "nitrogen": 8}, "nominal_atomic_percent": {"Mg": 22.61, "Si": 15.21, "Ta": 3.29, "O": 54.18, "N": 4.71}, "method": "One small cell of this glass, which a learned potential quenched from the melt. r²SCAN in the DFT code relaxed the atoms without spin, in a cell whose volume the potential had set, and HSE06 was run on the result. A gap lies between a cell's highest filled and lowest empty levels at Γ, so tail and defect states count. The formation energy is from the elements' crystals and O₂ and N₂ molecules, with no correction. The quench is many orders of magnitude faster than any real melt's, and the glass has no hydrogen or pores, so a deposited film may be denser or lighter. This composition may crystallise, unmix or lose nitrogen when it is really melted.", "check_against_measurements": "None of these values has been checked against measurements.", "atoms_in_the_cell": {"Mg": 18, "N": 4, "O": 43, "Si": 13, "Ta": 2}, "shows_crystalline_order": false, "formation_energy_ev_per_atom": -2.761, "r2scan_gap_ev": 4.127, "hse06_gap_ev": 5.235, "relaxation": {"converged": true, "steps": 7, "energy_change_ev": -0.097, "largest_force_left_ev_per_angstrom": 0.055}, "structure_from_the_learned_potential": {"cubic_cell_side_angstrom": 9.958, "positions_angstrom": {"Mg": [[4.368, 5.457, 5.146], [0.513, 4.206, 4.797], [5.633, 2.737, 6.922], [6.187, 9.538, 8.769], [6.764, 8.184, 2.021], [7.581, 6.092, 4.885], [2.186, 5.474, 2.914], [7.824, 1.491, 1.753], [0.695, 6.614, 0.056], [3.939, 4.682, 8.688], [8.734, 4.183, 0.266], [0.953, 9.308, 1.957], [4.201, 0.694, 1.672], [9.59, 9.086, 8.396], [3.961, 9.762, 6.278], [5.961, 5.14, 1.538], [0.11, 6.357, 7.348], [1.128, 1.165, 6.464]], "N": [[6.163, 3.058, 1.591], [0.184, 2.242, 8.267], [7.089, 2.236, 4.141], [7.752, 2.495, 9.639]], "O": [[5.56, 4.685, 3.512], [7.572, 5.701, 0.542], [5.45, 0.943, 0.05], [0.047, 8.472, 3.891], [9.763, 2.236, 5.217], [5.541, 0.955, 6.137], [0.358, 5.784, 3.477], [4.501, 2.113, 3.536], [8.949, 7.315, 8.825], [0.345, 3.491, 1.184], [5.305, 3.274, 8.756], [8.427, 4.401, 5.048], [9.004, 7.128, 5.879], [9.918, 7.623, 1.542], [6.646, 6.363, 8.082], [6.465, 0.087, 2.577], [5.208, 8.508, 7.384], [7.843, 9.412, 5.061], [2.386, 6.443, 1.211], [4.708, 9.053, 4.417], [7.89, 7.03, 3.16], [4.66, 5.828, 0.218], [4.142, 5.958, 7.219], [7.696, 2.591, 6.858], [1.137, 9.646, 9.721], [8.037, 0.297, 8.214], [0.97, 4.609, 6.669], [5.914, 6.623, 5.58], [0.036, 4.993, 8.936], [3.567, 8.407, 9.804], [6.785, 8.175, 0.099], [2.39, 3.828, 4.028], [4.344, 3.533, 5.727], [9.731, 0.918, 1.548], [2.848, 9.192, 2.607], [3.242, 6.777, 4.039], [2.315, 3.598, 8.865], [2.609, 1.608, 1.127], [2.649, 9.882, 7.646], [1.496, 7.512, 8.385], [4.755, 7.608, 2.083], [0.147, 9.428, 6.468], [2.735, 1.408, 5.379]], "Si": [[5.442, 6.928, 7.105], [6.062, 2.468, 9.95], [8.418, 1.877, 8.226], [5.85, 3.106, 3.238], [9.266, 8.635, 5.368], [3.809, 7.065, 0.765], [3.783, 8.145, 3.396], [8.278, 2.83, 5.276], [9.519, 7.105, 3.012], [3.378, 2.704, 4.701], [2.3, 8.863, 8.816], [0.923, 3.859, 8.112], [7.486, 6.882, 9.373]], "Ta": [[0.98, 1.927, 0.416], [6.326, 0.355, 4.515]]}}, "structure_relaxed_by_dft": {"cubic_cell_side_angstrom": 9.958, "positions_angstrom": {"Mg": [[4.362, 5.461, 5.157], [0.504, 4.191, 4.788], [5.628, 2.724, 6.917], [6.161, 9.531, 8.759], [6.764, 8.183, 2.011], [7.579, 6.099, 4.889], [2.19, 5.507, 2.935], [7.835, 1.474, 1.74], [0.692, 6.61, 0.055], [3.915, 4.661, 8.688], [8.701, 4.191, 0.235], [0.989, 9.323, 1.91], [4.182, 0.767, 1.686], [9.598, 9.111, 8.425], [3.965, 9.746, 6.274], [5.963, 5.129, 1.529], [0.114, 6.346, 7.341], [1.112, 1.179, 6.443]], "N": [[6.152, 3.042, 1.587], [0.178, 2.222, 8.265], [7.069, 2.241, 4.16], [7.749, 2.481, 9.64]], "O": [[5.566, 4.688, 3.498], [7.569, 5.721, 0.548], [5.424, 0.943, 0.042], [0.042, 8.497, 3.904], [9.766, 2.234, 5.186], [5.541, 0.94, 6.137], [0.355, 5.805, 3.491], [4.497, 2.103, 3.53], [8.959, 7.331, 8.842], [0.307, 3.501, 1.189], [5.298, 3.273, 8.754], [8.415, 4.398, 5.045], [8.988, 7.136, 5.89], [9.926, 7.64, 1.55], [6.658, 6.371, 8.082], [6.492, 0.084, 2.575], [5.204, 8.491, 7.375], [7.845, 9.429, 5.098], [2.389, 6.444, 1.222], [4.738, 9.054, 4.411], [7.895, 7.033, 3.163], [4.658, 5.794, 0.218], [4.155, 5.943, 7.228], [7.692, 2.568, 6.854], [1.177, 9.624, 9.735], [8.026, 0.286, 8.216], [0.964, 4.571, 6.662], [5.909, 6.619, 5.578], [0.017, 4.994, 8.919], [3.59, 8.364, 9.777], [6.791, 8.186, 0.09], [2.409, 3.846, 4.035], [4.362, 3.535, 5.716], [9.721, 0.909, 1.531], [2.888, 9.214, 2.585], [3.246, 6.813, 4.056], [2.276, 3.596, 8.9], [2.575, 1.686, 1.173], [2.655, 9.854, 7.635], [1.513, 7.481, 8.376], [4.777, 7.561, 2.087], [0.151, 9.438, 6.486], [2.727, 1.418, 5.377]], "Si": [[5.45, 6.916, 7.106], [6.058, 2.458, 9.939], [8.421, 1.863, 8.228], [5.837, 3.107, 3.23], [9.284, 8.637, 5.39], [3.816, 7.043, 0.757], [3.815, 8.157, 3.377], [8.277, 2.828, 5.287], [9.521, 7.129, 3.016], [3.385, 2.709, 4.703], [2.314, 8.834, 8.809], [0.9, 3.843, 8.11], [7.492, 6.892, 9.368]], "Ta": [[0.956, 1.965, 0.435], [6.342, 0.363, 4.526]]}}, "run_times": ["a learned potential's quench at 7 K/ps in LAMMPS, 4 melts to a run, 4 runs (399 to 401 atoms): 4,792 to 4,815 s each on 4 vCPUs (AMD EPYC).", "a learned potential's quench of 6 small cells in LAMMPS (80 atoms): 246 s on 4 vCPUs (AMD EPYC).", "r²SCAN relaxation, 6 runs (78 to 81 atoms): 21 to 76 s each on 16 vCPUs (AMD EPYC).", "r²SCAN single point, 6 runs (78 to 81 atoms): 5 to 8 s each on 16 vCPUs (AMD EPYC).", "HSE06 single point, 6 runs (78 to 81 atoms): 26 to 54 s each on 16 vCPUs (AMD EPYC)."]}